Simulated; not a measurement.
{"material": "F-43m ZnSe(100) on Fm-3m CaS(100)", "family": "junctions of semiconductors and insulators", "design": {"substrate": "CaS", "film": "ZnSe", "fit": 1}, "method": "One abrupt interface between two stoichiometric slabs in vacuum, at 0 K, with the film strained to the substrate. Indices are on the axes of each space group's standard setting. Each crystal was relaxed beforehand in r²SCAN+rVV10 in VASP. The learned potential PET-MAD ranked its faces and endings, and with D3 chose the arrangement, and but for magnetic metals and some other magnets set the film's thinning and inner displacements and each slab's far face, which DFT holds as they are. r²SCAN+rVV10 in our DFT code (PAW, 480 eV, dipole correction) relaxed up to 6 Å on each side of the interface, and the same atoms of each slab alone, for up to three pairs of endings. The values are those of the pair with the highest work of separation less the cost of its two cuts, which is the potential's less what the bare slabs gain in DFT. Band edges are those of the unstrained bulk crystals in HSE06, plus any spin–orbit shift from r²SCAN in VASP, lined up by the atoms' potentials in each slab's middle, and followed to the interface along any field there.", "check_against_measurements": {"summary": "The valence offsets were compared with published measurements on 103 pairs, whatever face was measured, and the conduction offsets on 40, many of them derived from measured gaps. They were 0.91 and 0.93 eV off (root mean square). Half of the valence offsets were within 0.38 eV, but 19 missed by over 1 eV, and the worst by 3.9 eV. Sorted afterwards, those with a face that is said to be made neutral by a partly filled plane, or with a warning of a field, did no better than predicting no change, and those with a gap of over 6 eV were about 1.2 eV off. The work and the dipole are unchecked. About a fifth of the library was added after this comparison: most of its magnets, ordered alloys and semimetals, every crystal of over 24 atoms, and those with Pr, Nd or a noble gas.", "properties": {"valence offset": {"bar": "missed, with a mean error in a change of 0.92 eV, against a bar of 0.35 and 1.76 for predicting no change", "least_change_taken_as_resolved": "0.95 eV"}, "conduction offset": {"bar": "missed, with a mean error in a change of 0.70 eV, against a bar of 0.35 and 1.42 for predicting no change", "least_change_taken_as_resolved": "0.95 eV"}}}, "known_limit": "Our DFT code often warns that a k-mesh, which is shifted off Γ, lacks the crystal's symmetry. For 107 bulk crystals with that warning, the HSE06 gaps were within 0.1 eV of VASP's. Its effect on the slabs is untested.", "warnings": ["Nothing tests how far the two crystals would react in time, or whether this interface could be grown. Other faces, endings or oxygen contents can give very different values."], "caution": "Some of these results are doubtful; see the notes after them.", "substrate": {"formula": "CaS", "space_group": "Fm-3m", "lattice_lengths_A": [5.684, 5.684, 5.684], "face": "(100)", "cells_in_the_ending": 1, "outer_planes_before_relaxing": "CaS, CaS at 2.8 Å", "on_the_relaxed_bare_face": "each element's outermost atom lies at a depth of 0.0 Å for S and 0.1 Å for Ca", "hse06_gap_eV": 3.4, "r2scan_rvv10_gap_without_spin_orbit_coupling_eV": 2.75, "spin_orbit_coupling_included": false, "bare_ionisation_energy_eV": 5.45, "bare_electron_affinity_eV": 2.06}, "film": {"formula": "ZnSe", "space_group": "F-43m", "lattice_lengths_A": [5.645, 5.645, 5.645], "face": "(100)", "cells_in_the_ending": 2, "outer_planes_before_relaxing": "Zn, Se₂ at 1.4 Å, Zn₂ at 2.8 Å", "on_the_relaxed_bare_face": "each element's outermost atom lies at a depth of 0.0 Å for Zn and 0.1 Å for Se", "note": "The lattice lengths are the unstrained crystal's, and the bare levels the strained film's.", "hse06_gap_eV": 2.34, "r2scan_rvv10_gap_without_spin_orbit_coupling_eV": 1.87, "spin_orbit_coupling_included": true, "bare_ionisation_energy_eV": 5.88, "bare_electron_affinity_eV": 3.53}, "fit": "2 cells of ZnSe(100) on 2 of CaS(100), with [001] along [001], in 32.3 Å² and 56 atoms; the film is strained by +0.7% and +0.7% in the plane and −0.7% along its normal", "values": {"valence_offset_eV": 0.88, "conduction_offset_eV": -0.17, "work_of_separation_J_per_m2": 0.81, "shortest_distance_across_A": 2.38, "interface_dipole_eV": 1.3, "alignment": "straddling (type I), with the lower conduction edge in ZnSe and the higher valence edge in ZnSe"}, "standard_errors": {}, "definitions": {"valence_offset_eV": "The film's valence edge less the substrate's.", "conduction_offset_eV": "The film's conduction edge less the substrate's.", "work_of_separation_J_per_m2": "The energy to part the interface into two relaxed slabs, with the film still strained.", "shortest_distance_across_A": "The shortest distance between an atom of the substrate and one of the film.", "interface_dipole_eV": "How far joining raises the film's levels against the substrate's, from where a common vacuum level puts them."}, "search": ["the learned potential PET-MAD, with D3's dispersion, relaxed 32 placings of 2 pairs of endings, and has a work of separation of 0.86 J/m² for this one", "CaS ends, before relaxing and in one cell of its face, in CaS, CaS at 2.8 Å", "ZnSe(100) is made neutral by a partly filled outer plane, and ends, before relaxing and in 2 cells of its face, in Zn, Se₂ at 1.4 Å, Zn₂ at 2.8 Å"], "other_endings": ["in the same DFT with ZnSe ending in Se, Zn₂ at 1.4 Å, Se₂ at 2.8 Å, which ranks 0.84 J/m² behind: valence offset −1.58 eV, conduction offset −2.64 eV, dipole +0.19 eV and work of separation 0.26 J/m², with a bare ionisation energy of 7.22 eV for ZnSe and Se–S nearest across (its joined cell's furthest atom, of Zn, moved 0.50 Å)"], "bonding": "shortest distance across 2.38 Å (Zn–S, the film's atom first); contacts within 1.17 times their covalent radii and 0.7 Å of both atoms' shortest: Zn–S 3.1 per nm² at 2.38 Å, Se–Ca 6.2 per nm² at 3.01 Å", "structure": {"cell_A": [[4.019, 4.019, 0.0], [-4.019, 4.019, 0.0], [0.0, 0.0, 50.4]], "symbols": "Ca S Ca S Ca S Ca S Ca S Ca S Ca S Ca S Ca S Ca S Ca S Ca S Ca S Ca S Zn Se Se Zn Zn Se Se Zn Zn Se Se Zn Zn Se Se Zn Zn Se Se Zn Zn Se Se Zn Zn Se Se Zn", "substrate_atoms": 28, "positions_from_the_learned_potential_A": [[-4.02, 4.02, 6.78], [-2.01, 6.03, 6.7], [-2.01, 6.03, 9.54], [0.0, 8.04, 9.58], [0.0, 0.0, 12.4], [2.01, 2.01, 12.4], [2.01, 2.01, 15.24], [0.0, 0.0, 15.24], [0.0, 0.0, 18.08], [-2.01, 6.03, 18.08], [2.01, 2.04, 20.93], [-4.0, 4.02, 20.92], [-3.94, 4.03, 23.74], [2.01, 2.1, 23.69], [0.0, 4.02, 6.78], [-2.01, 2.01, 6.7], [-2.01, 2.01, 9.54], [0.0, 4.02, 9.58], [-0.0, 4.02, 12.4], [-2.01, 2.01, 12.4], [2.01, 6.03, 15.24], [-0.0, 4.02, 15.24], [-0.0, 4.02, 18.08], [-2.01, 2.01, 18.08], [2.01, 6.01, 20.91], [-0.02, 4.02, 20.92], [-0.08, 4.03, 23.74], [2.01, 5.98, 23.85], [0.0, 2.45, 43.7], [0.01, 4.69, 43.59], [0.01, 0.21, 43.59], [-2.0, 4.46, 42.13], [2.02, 4.46, 42.14], [2.01, 2.45, 40.72], [-1.99, 2.45, 40.71], [0.01, 2.45, 39.31], [0.01, 6.47, 39.31], [0.01, 4.46, 37.91], [0.01, 0.44, 37.91], [-2.0, 4.46, 36.51], [2.02, 4.46, 36.51], [2.02, 2.45, 35.11], [-2.0, 2.45, 35.11], [0.01, 2.45, 33.71], [0.01, 6.47, 33.71], [0.01, 4.46, 32.31], [0.01, 0.44, 32.31], [-2.0, 4.43, 30.91], [2.02, 4.49, 30.92], [2.02, 2.46, 29.56], [-2.0, 2.44, 29.48], [0.07, 2.47, 28.12], [-0.05, 6.49, 28.12], [-0.16, 4.46, 26.71], [0.17, 0.44, 26.71], [2.01, 4.96, 26.0]], "relaxed_positions_A": [[-4.02, 4.02, 6.78], [-2.01, 6.03, 6.7], [-2.01, 6.03, 9.54], [0.0, 8.04, 9.58], [0.0, 0.0, 12.4], [2.01, 2.01, 12.4], [2.01, 2.01, 15.24], [0.0, 0.0, 15.24], [0.0, 0.0, 18.08], [-2.01, 6.03, 18.08], [2.01, 2.04, 20.93], [-3.99, 4.02, 20.92], [-3.94, 4.04, 23.74], [2.01, 2.1, 23.69], [0.0, 4.02, 6.78], [-2.01, 2.01, 6.7], [-2.01, 2.01, 9.54], [0.0, 4.02, 9.58], [0.0, 4.02, 12.4], [-2.01, 2.01, 12.4], [2.01, 6.03, 15.24], [0.0, 4.02, 15.24], [0.0, 4.02, 18.08], [-2.01, 2.01, 18.08], [2.01, 6.01, 20.9], [-0.02, 4.02, 20.92], [-0.08, 4.04, 23.74], [2.01, 5.99, 23.85], [-0.0, 2.45, 43.71], [0.01, 4.69, 43.6], [0.01, 0.21, 43.6], [-2.0, 4.46, 42.15], [2.02, 4.46, 42.15], [2.01, 2.45, 40.73], [-1.99, 2.45, 40.73], [0.01, 2.45, 39.33], [0.01, 6.47, 39.33], [0.01, 4.46, 37.93], [0.01, 0.44, 37.93], [-2.0, 4.46, 36.53], [2.02, 4.46, 36.53], [2.02, 2.45, 35.13], [-2.0, 2.45, 35.13], [0.01, 2.45, 33.72], [0.01, 6.47, 33.72], [0.01, 4.46, 32.32], [0.01, 0.44, 32.32], [-2.0, 4.43, 30.92], [2.02, 4.49, 30.93], [2.02, 2.45, 29.57], [-2.0, 2.44, 29.49], [0.07, 2.48, 28.13], [-0.06, 6.5, 28.13], [-0.16, 4.46, 26.72], [0.16, 0.44, 26.72], [2.01, 4.96, 26.0]], "largest_force_eV_per_A": 0.017}, "notes_on_the_results": {"warnings": ["ZnSe's bare levels, and so the dipole, are those of its partly filled plane, and may be far from a real surface's. So may the line-up, where the crystals hardly bond.", "Alone, the slab of ZnSe has rearranged, moving an atom of Zn by 1.2 Å. Its bare levels are that slab's, and the work is measured against it."]}, "run_times": ["structure search with the learned potential PET-MAD and D3 (56 atoms): 125 s on 16 vCPUs (AMD EPYC).", "r²SCAN+rVV10 potentials and edges of a bulk crystal in our DFT code, 2 runs (2 atoms): 4 to 5 s each on 16 vCPUs (AMD EPYC, Intel Xeon).", "HSE06 band edges of a bulk crystal in our DFT code, 2 runs (2 atoms): 6 to 10 s each on 16 vCPUs (AMD EPYC, Intel Xeon).", "r²SCAN+rVV10 relaxation of a slab in our DFT code, 5 runs (28 to 56 atoms): 22 to 140 s each on 16 vCPUs (AMD EPYC).", "r²SCAN+rVV10 single point of a slab in our DFT code, 5 runs (28 to 56 atoms): 9 to 97 s each on 16 vCPUs (AMD EPYC, Intel Xeon)."]}